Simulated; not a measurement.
{"material": "P-4m2 InGaP₂(001) [zincblende (100)] on P6₃mc ZnS(10-10) [4H polytype]", "family": "junctions of semiconductors and insulators", "design": {"substrate": "ZnS P6_3mc", "film": "InGaP2", "fit": 1}, "method": "One abrupt interface between two stoichiometric slabs in vacuum, at 0 K, with the film strained to the substrate. Indices are on the axes of each space group's standard setting. Each crystal was relaxed beforehand in r²SCAN+rVV10 in VASP. The learned potential PET-MAD ranked its faces and endings, and with D3 chose the arrangement, and but for magnetic metals and some other magnets set the film's thinning and inner displacements and each slab's far face, which DFT holds as they are. r²SCAN+rVV10 in our DFT code (PAW, 480 eV, dipole correction) relaxed up to 6 Å on each side of the interface, and the same atoms of each slab alone, for up to three pairs of endings. The values are those of the pair with the highest work of separation less the cost of its two cuts, which is the potential's less what the bare slabs gain in DFT. Band edges are those of the unstrained bulk crystals in HSE06, plus any spin–orbit shift from r²SCAN in VASP, lined up by the atoms' potentials in each slab's middle, and followed to the interface along any field there.", "check_against_measurements": {"summary": "The valence offsets were compared with published measurements on 103 pairs, whatever face was measured, and the conduction offsets on 40, many of them derived from measured gaps. They were 0.91 and 0.93 eV off (root mean square). Half of the valence offsets were within 0.38 eV, but 19 missed by over 1 eV, and the worst by 3.9 eV. Sorted afterwards, those with a face that is said to be made neutral by a partly filled plane, or with a warning of a field, did no better than predicting no change, and those with a gap of over 6 eV were about 1.2 eV off. The work and the dipole are unchecked. About a fifth of the library was added after this comparison: most of its magnets, ordered alloys and semimetals, every crystal of over 24 atoms, and those with Pr, Nd or a noble gas.", "properties": {"valence offset": {"bar": "missed, with a mean error in a change of 0.92 eV, against a bar of 0.35 and 1.76 for predicting no change", "least_change_taken_as_resolved": "0.95 eV"}, "conduction offset": {"bar": "missed, with a mean error in a change of 0.70 eV, against a bar of 0.35 and 1.42 for predicting no change", "least_change_taken_as_resolved": "0.95 eV"}}}, "warnings": ["Under this face, InGaP₂'s ordered cell has planes with unlike shares of In and Ga, where a random alloy's are alike. So its bare levels and the values belong to this ordering and ending, and needn't be the alloy's.", "InGaP₂ is a small ordered cell, which stands for a crystal whose mixed atoms are usually disordered. Its gap and band edges may differ from a random one's by a few tenths of an eV.", "Nothing tests how far the two crystals would react in time, or whether this interface could be grown. Other faces, endings or oxygen contents can give very different values."], "caution": "Some of these results are doubtful; see the notes after them.", "substrate": {"formula": "ZnS", "space_group": "P6_3mc", "lattice_lengths_A": [3.796, 3.796, 12.425], "face": "(10-10)", "cells_in_the_ending": 1, "outer_planes_before_relaxing": "ZnS, Zn₂S₂ at 1.1 Å, ZnS at 2.2 Å", "on_the_relaxed_bare_face": "each element's outermost atom lies at a depth of 0.0 Å for S and 0.7 Å for Zn", "hse06_gap_eV": 3.44, "r2scan_rvv10_gap_without_spin_orbit_coupling_eV": 2.73, "spin_orbit_coupling_included": true, "bare_ionisation_energy_eV": 6.83, "bare_electron_affinity_eV": 3.39}, "film": {"formula": "InGaP2", "space_group": "P-4m2", "lattice_lengths_A": [3.985, 3.985, 5.709], "face": "(001)", "cells_in_the_ending": 2, "outer_planes_before_relaxing": "Ga, P₂ at 1.3 Å, In₂ at 2.9 Å", "on_the_relaxed_bare_face": "each element's outermost atom lies at a depth of 0.0 Å for Ga, 0.0 Å for P and 1.8 Å for In", "note": "The lattice lengths are the unstrained crystal's, and the bare levels the strained film's.", "hse06_gap_eV": 1.78, "r2scan_rvv10_gap_without_spin_orbit_coupling_eV": 1.39, "spin_orbit_coupling_included": true, "bare_ionisation_energy_eV": 5.35, "bare_electron_affinity_eV": 3.57}, "fit": "6 cells of InGaP₂(001) on 2 of ZnS(10-10), with [100] along [1-210], in 94.3 Å² and 192 atoms; the film is strained by +3.9% and −4.7% in the plane and +0.5% along its normal", "values": {"valence_offset_eV": 0.99, "conduction_offset_eV": -0.67, "work_of_separation_J_per_m2": 0.66, "shortest_distance_across_A": 2.34, "interface_dipole_eV": -0.48, "alignment": "straddling (type I), with the lower conduction edge in InGaP₂ and the higher valence edge in InGaP₂"}, "standard_errors": {}, "definitions": {"valence_offset_eV": "The film's valence edge less the substrate's.", "conduction_offset_eV": "The film's conduction edge less the substrate's.", "work_of_separation_J_per_m2": "The energy to part the interface into two relaxed slabs, with the film still strained.", "shortest_distance_across_A": "The shortest distance between an atom of the substrate and one of the film.", "interface_dipole_eV": "How far joining raises the film's levels against the substrate's, from where a common vacuum level puts them."}, "search": ["the learned potential PET-MAD, with D3's dispersion, relaxed 32 placings of 2 pairs of endings, and has a work of separation of 0.72 J/m² for this one", "ZnS ends, before relaxing and in one cell of its face, in ZnS, Zn₂S₂ at 1.1 Å, ZnS at 2.2 Å", "InGaP₂(001) is made neutral by a partly filled outer plane, and ends, before relaxing and in 2 cells of its face, in Ga, P₂ at 1.3 Å, In₂ at 2.9 Å", "this ZnS is the 4H polytype, with four planes of anions to a repeat", "InGaP₂'s indices are on its ordered cell's axes, and its (001) is the (100) face of its parent zincblende"], "other_endings": ["in the same DFT with InGaP₂ ending in In, P₂ at 1.5 Å, Ga₂ at 2.9 Å, which ranks 0.02 J/m² behind: valence offset +0.89 eV, conduction offset −0.77 eV, dipole −1.01 eV and work of separation 0.67 J/m², with a bare ionisation energy of 4.94 eV for InGaP₂ and P–Zn nearest across (its joined cell's furthest atom, of In, moved 1.51 Å; less sure, for a rearranged joined cell)"], "bonding": "shortest distance across 2.34 Å (Ga–S, the film's atom first); contacts within 1.17 times their covalent radii and 0.7 Å of both atoms' shortest: Ga–S 3.2 per nm² at 2.34–2.59 Å, P–Zn 4.2 per nm² at 2.47–2.65 Å", "structure": {"cell_A": [[-7.592, 0.0, 0.0], [-3.796, -12.425, 0.0], [0.0, 0.0, 56.0]], "symbols": "Zn S Zn Zn S S Zn S Zn S Zn Zn S S Zn S Zn S Zn Zn S S Zn S Zn S Zn Zn S S Zn S Zn S Zn Zn S S Zn S Zn S Zn Zn S S Zn S Zn S Zn Zn S S Zn S Zn S Zn Zn S S Zn S Zn S Zn Zn S S Zn S Zn S Zn Zn S S Zn S Zn S Zn Zn S S Zn S Zn S Zn Zn S S Zn S Ga P P In In P P Ga Ga P P In In P P Ga Ga P P In In P P Ga Ga P P In In P P Ga Ga P P In In P P Ga Ga P P In In P P Ga Ga P P In In P P Ga Ga P P In In P P Ga Ga P P In In P P Ga Ga P P In In P P Ga Ga P P In In P P Ga Ga P P In In P P Ga", "substrate_atoms": 96, "positions_from_the_learned_potential_A": [[-7.59, -9.76, 8.04], [-7.6, -11.8, 7.36], [-5.7, -0.19, 8.42], [-5.7, -6.42, 9.17], [-5.7, -2.47, 8.49], [-5.7, -8.59, 8.59], [-3.8, -2.88, 9.64], [-3.8, -5.4, 9.75], [-5.7, -9.45, 10.87], [-5.7, -11.73, 10.74], [-7.59, -0.02, 11.89], [-7.59, -6.23, 11.95], [-7.59, -2.34, 11.92], [-7.59, -8.56, 11.88], [-5.69, -3.11, 13.0], [-5.69, -5.44, 13.0], [-7.59, -9.32, 14.09], [-7.59, -11.65, 14.09], [-5.69, -0.0, 15.19], [-5.69, -6.22, 15.19], [-5.69, -2.33, 15.19], [-5.69, -8.54, 15.19], [-3.8, -3.11, 16.28], [-3.8, -5.44, 16.28], [-5.69, -9.32, 17.38], [-5.69, -11.65, 17.38], [-7.59, -0.0, 18.48], [-7.59, -6.22, 18.48], [-7.59, -2.33, 18.48], [-7.59, -8.54, 18.48], [-5.69, -3.11, 19.57], [-5.69, -5.44, 19.57], [-7.59, -9.32, 20.67], [-7.59, -11.65, 20.67], [-9.49, -12.41, 21.81], [-5.67, -6.22, 21.73], [-5.61, -2.31, 21.76], [-5.69, -8.55, 21.74], [-3.73, -3.12, 22.87], [-3.84, -5.46, 22.92], [-5.79, -9.38, 23.9], [-5.69, -11.71, 24.07], [-3.83, -12.37, 25.37], [-7.68, -6.43, 24.58], [-7.37, -2.25, 25.03], [-7.59, -8.64, 25.02], [-5.5, -3.36, 25.94], [-5.99, -5.57, 25.93], [-3.8, -9.76, 8.04], [-3.8, -11.8, 7.36], [-1.9, -0.19, 8.42], [-9.49, -6.42, 9.17], [-1.9, -2.47, 8.49], [-9.49, -8.59, 8.59], [-7.59, -2.88, 9.64], [-7.6, -5.4, 9.75], [-9.49, -9.45, 10.87], [-9.49, -11.73, 10.74], [-3.8, -0.02, 11.89], [-3.8, -6.23, 11.95], [-3.8, -2.34, 11.92], [-3.8, -8.56, 11.88], [-1.9, -3.11, 13.0], [-1.9, -5.44, 13.0], [-3.8, -9.32, 14.09], [-3.8, -11.65, 14.09], [-1.9, -0.0, 15.19], [-9.49, -6.22, 15.19], [-1.9, -2.33, 15.19], [-9.49, -8.54, 15.19], [-7.59, -3.11, 16.28], [-7.59, -5.44, 16.28], [-9.49, -9.32, 17.38], [-9.49, -11.65, 17.38], [-3.8, -0.0, 18.48], [-3.8, -6.22, 18.48], [-3.8, -2.33, 18.48], [-3.8, -8.54, 18.48], [-1.9, -3.11, 19.57], [-1.9, -5.44, 19.57], [-3.8, -9.32, 20.67], [-3.8, -11.65, 20.67], [-5.69, -12.41, 21.81], [-1.98, -6.22, 21.74], [-1.86, -2.31, 21.77], [-9.5, -8.55, 21.75], [-7.52, -3.04, 22.84], [-7.62, -5.36, 22.61], [-9.41, -9.38, 23.92], [-9.54, -11.69, 24.08], [-7.63, -12.31, 25.19], [-3.96, -6.38, 25.15], [-3.6, -2.28, 25.1], [-3.82, -8.7, 25.0], [-1.6, -3.22, 26.05], [-1.91, -5.5, 25.76], [-8.0, -9.69, 48.64], [-2.58, -1.41, 48.49], [-5.83, -9.69, 48.5], [-9.9, -11.76, 46.93], [-6.11, -11.76, 46.93], [-8.01, -11.76, 45.29], [-4.21, -11.77, 45.29], [-8.0, -9.69, 44.05], [-4.21, -9.69, 44.05], [-2.31, -1.41, 42.67], [-6.1, -9.69, 42.67], [-9.9, -11.76, 41.2], [-6.11, -11.76, 41.2], [-8.0, -11.76, 39.56], [-4.21, -11.76, 39.56], [-8.0, -9.69, 38.32], [-4.21, -9.69, 38.32], [-2.31, -1.41, 36.94], [-6.1, -9.69, 36.94], [-9.9, -11.76, 35.46], [-6.11, -11.76, 35.46], [-8.0, -11.76, 33.83], [-4.21, -11.76, 33.83], [-8.0, -9.69, 32.58], [-4.21, -9.69, 32.58], [-2.3, -1.35, 31.14], [-6.08, -9.75, 31.2], [-9.86, -11.68, 29.52], [-5.97, -11.7, 29.52], [-7.88, -11.73, 27.74], [-4.08, -11.49, 27.69], [-4.04, -9.21, 27.25], [-8.0, -1.41, 48.64], [-6.37, -5.55, 48.49], [-5.83, -1.41, 48.5], [-2.31, -3.48, 46.93], [-6.11, -3.48, 46.93], [-8.01, -3.48, 45.29], [-4.21, -3.48, 45.29], [-8.0, -1.41, 44.05], [-4.21, -1.41, 44.05], [-6.1, -5.55, 42.67], [-6.1, -1.41, 42.67], [-2.31, -3.48, 41.2], [-6.11, -3.48, 41.2], [-8.0, -3.48, 39.56], [-4.21, -3.48, 39.56], [-8.0, -1.41, 38.32], [-4.21, -1.41, 38.32], [-6.1, -5.55, 36.94], [-6.1, -1.41, 36.94], [-2.31, -3.48, 35.46], [-6.11, -3.48, 35.46], [-8.0, -3.48, 33.83], [-4.21, -3.48, 33.83], [-8.0, -1.41, 32.58], [-4.21, -1.41, 32.58], [-6.11, -5.55, 31.26], [-6.11, -1.3, 31.16], [-2.34, -3.55, 29.87], [-6.2, -3.45, 29.84], [-8.1, -3.61, 28.2], [-4.31, -3.67, 28.19], [-4.12, -1.51, 27.92], [-4.2, -5.55, 48.64], [-10.17, -9.69, 48.49], [-2.03, -5.55, 48.5], [-6.1, -7.62, 46.93], [-9.9, -7.62, 46.93], [-4.21, -7.62, 45.29], [-8.0, -7.62, 45.29], [-4.21, -5.55, 44.05], [-8.0, -5.55, 44.05], [-9.9, -9.69, 42.67], [-2.31, -5.55, 42.67], [-6.11, -7.62, 41.2], [-9.9, -7.62, 41.2], [-4.21, -7.62, 39.56], [-8.0, -7.62, 39.56], [-4.21, -5.55, 38.32], [-8.0, -5.55, 38.32], [-9.9, -9.69, 36.94], [-2.31, -5.55, 36.94], [-6.11, -7.62, 35.46], [-9.9, -7.62, 35.46], [-4.21, -7.62, 33.83], [-8.0, -7.62, 33.83], [-4.21, -5.55, 32.58], [-8.0, -5.55, 32.58], [-9.89, -9.75, 31.21], [-2.32, -5.6, 31.29], [-6.06, -7.64, 29.8], [-9.83, -7.65, 29.82], [-4.14, -7.23, 28.26], [-7.95, -7.99, 28.23], [-7.96, -5.84, 27.53]], "relaxed_positions_A": [[-7.59, -9.76, 8.04], [-7.6, -11.8, 7.36], [-5.7, -0.19, 8.42], [-5.7, -6.42, 9.17], [-5.7, -2.47, 8.49], [-5.7, -8.59, 8.59], [-3.8, -2.88, 9.64], [-3.8, -5.4, 9.75], [-5.7, -9.45, 10.87], [-5.7, -11.73, 10.74], [-7.59, -0.02, 11.89], [-7.59, -6.23, 11.95], [-7.59, -2.34, 11.92], [-7.59, -8.56, 11.88], [-5.69, -3.11, 13.0], [-5.69, -5.44, 13.0], [-7.59, -9.32, 14.09], [-7.59, -11.65, 14.09], [-5.69, -0.0, 15.19], [-5.69, -6.22, 15.19], [-5.69, -2.33, 15.19], [-5.69, -8.54, 15.19], [-3.8, -3.11, 16.28], [-3.8, -5.44, 16.28], [-5.69, -9.32, 17.38], [-5.69, -11.65, 17.38], [-7.59, -0.0, 18.48], [-7.59, -6.22, 18.48], [-7.59, -2.33, 18.48], [-7.59, -8.54, 18.48], [-5.69, -3.11, 19.57], [-5.69, -5.44, 19.57], [-7.59, -9.32, 20.67], [-7.59, -11.65, 20.67], [-9.49, -12.41, 21.81], [-5.67, -6.23, 21.73], [-5.61, -2.31, 21.76], [-5.69, -8.55, 21.74], [-3.73, -3.13, 22.86], [-3.84, -5.46, 22.91], [-5.78, -9.38, 23.9], [-5.69, -11.71, 24.08], [-3.83, -12.37, 25.38], [-7.68, -6.44, 24.59], [-7.37, -2.25, 25.03], [-7.59, -8.65, 25.02], [-5.51, -3.38, 25.92], [-5.99, -5.58, 25.93], [-3.8, -9.76, 8.04], [-3.8, -11.8, 7.36], [-1.9, -0.19, 8.42], [-9.49, -6.42, 9.17], [-1.9, -2.47, 8.49], [-9.49, -8.59, 8.59], [-7.59, -2.88, 9.64], [-7.6, -5.4, 9.75], [-9.49, -9.45, 10.87], [-9.49, -11.73, 10.74], [-3.8, -0.02, 11.89], [-3.8, -6.23, 11.95], [-3.8, -2.34, 11.92], [-3.8, -8.56, 11.88], [-1.9, -3.11, 13.0], [-1.9, -5.44, 13.0], [-3.8, -9.32, 14.09], [-3.8, -11.65, 14.09], [-1.9, -0.0, 15.19], [-9.49, -6.22, 15.19], [-1.9, -2.33, 15.19], [-9.49, -8.54, 15.19], [-7.59, -3.11, 16.28], [-7.59, -5.44, 16.28], [-9.49, -9.32, 17.38], [-9.49, -11.65, 17.38], [-3.8, -0.0, 18.48], [-3.8, -6.22, 18.48], [-3.8, -2.33, 18.48], [-3.8, -8.54, 18.48], [-1.9, -3.11, 19.57], [-1.9, -5.44, 19.57], [-3.8, -9.32, 20.67], [-3.8, -11.65, 20.67], [-5.7, -12.41, 21.81], [-1.98, -6.22, 21.75], [-1.86, -2.31, 21.77], [-9.5, -8.55, 21.75], [-7.52, -3.04, 22.83], [-7.61, -5.36, 22.61], [-9.42, -9.38, 23.93], [-9.55, -11.7, 24.08], [-7.63, -12.32, 25.19], [-3.96, -6.39, 25.16], [-3.6, -2.28, 25.09], [-3.82, -8.69, 25.0], [-1.61, -3.22, 26.02], [-1.91, -5.5, 25.76], [-8.0, -9.69, 48.66], [-2.58, -1.4, 48.51], [-5.83, -9.69, 48.52], [-9.9, -11.76, 46.95], [-6.11, -11.76, 46.95], [-8.01, -11.76, 45.31], [-4.21, -11.76, 45.31], [-8.0, -9.69, 44.07], [-4.21, -9.69, 44.07], [-2.31, -1.41, 42.7], [-6.1, -9.69, 42.7], [-9.9, -11.76, 41.22], [-6.11, -11.76, 41.22], [-8.0, -11.76, 39.59], [-4.21, -11.76, 39.59], [-8.0, -9.69, 38.34], [-4.21, -9.69, 38.34], [-2.31, -1.41, 36.96], [-6.1, -9.69, 36.96], [-9.9, -11.76, 35.48], [-6.11, -11.76, 35.48], [-8.0, -11.76, 33.85], [-4.21, -11.76, 33.85], [-8.0, -9.69, 32.6], [-4.21, -9.69, 32.6], [-2.3, -1.34, 31.16], [-6.08, -9.74, 31.21], [-9.86, -11.67, 29.53], [-5.96, -11.69, 29.53], [-7.88, -11.75, 27.76], [-4.08, -11.5, 27.7], [-4.03, -9.22, 27.27], [-8.0, -1.4, 48.66], [-6.37, -5.54, 48.51], [-5.83, -1.4, 48.52], [-2.31, -3.47, 46.95], [-6.11, -3.47, 46.95], [-8.01, -3.47, 45.31], [-4.21, -3.48, 45.31], [-8.0, -1.41, 44.07], [-4.21, -1.41, 44.07], [-6.1, -5.55, 42.7], [-6.1, -1.41, 42.7], [-2.31, -3.48, 41.22], [-6.11, -3.48, 41.22], [-8.0, -3.48, 39.59], [-4.21, -3.48, 39.59], [-8.0, -1.41, 38.34], [-4.21, -1.41, 38.34], [-6.1, -5.55, 36.96], [-6.1, -1.41, 36.96], [-2.31, -3.48, 35.48], [-6.11, -3.48, 35.48], [-8.0, -3.48, 33.85], [-4.21, -3.48, 33.85], [-8.0, -1.41, 32.6], [-4.21, -1.41, 32.6], [-6.12, -5.55, 31.27], [-6.11, -1.3, 31.17], [-2.33, -3.55, 29.89], [-6.21, -3.45, 29.86], [-8.11, -3.58, 28.21], [-4.31, -3.69, 28.2], [-4.13, -1.52, 28.0], [-4.2, -5.55, 48.66], [-10.17, -9.68, 48.51], [-2.03, -5.54, 48.52], [-6.1, -7.61, 46.95], [-9.9, -7.61, 46.95], [-4.21, -7.61, 45.31], [-8.0, -7.62, 45.31], [-4.21, -5.55, 44.07], [-8.0, -5.55, 44.07], [-9.9, -9.69, 42.7], [-2.31, -5.55, 42.7], [-6.11, -7.62, 41.22], [-9.9, -7.62, 41.22], [-4.21, -7.62, 39.59], [-8.0, -7.62, 39.59], [-4.21, -5.55, 38.34], [-8.0, -5.55, 38.34], [-9.9, -9.69, 36.96], [-2.31, -5.55, 36.96], [-6.11, -7.62, 35.48], [-9.9, -7.62, 35.48], [-4.21, -7.62, 33.85], [-8.0, -7.62, 33.85], [-4.21, -5.55, 32.6], [-8.0, -5.55, 32.6], [-9.89, -9.74, 31.22], [-2.32, -5.6, 31.31], [-6.07, -7.64, 29.79], [-9.83, -7.65, 29.82], [-4.14, -7.22, 28.26], [-7.96, -7.98, 28.23], [-7.99, -5.82, 27.55]], "largest_force_eV_per_A": 0.037}, "notes_on_the_results": {"warnings": ["InGaP₂'s bare levels, and so the dipole, are those of its partly filled plane, and may be far from a real surface's. So may the line-up, where the crystals hardly bond."]}, "run_times": ["structure search with the learned potential PET-MAD and D3 (192 atoms): 408 s on 16 vCPUs (AMD EPYC).", "r²SCAN+rVV10 potentials and edges of a bulk crystal in our DFT code, 2 runs (4 to 8 atoms): 5 to 7 s each on 16 vCPUs (AMD EPYC).", "HSE06 band edges of a bulk crystal in our DFT code, 2 runs (4 to 8 atoms): 8 to 20 s each on 16 vCPUs (AMD EPYC, Intel Xeon).", "r²SCAN+rVV10 relaxation of a slab in our DFT code, 5 runs (96 to 192 atoms): 29 to 313 s each on 16 vCPUs (AMD EPYC).", "r²SCAN+rVV10 single point of a slab in our DFT code, 5 runs (96 to 192 atoms): 71 to 484 s each on 16 vCPUs (Intel Xeon)."]}